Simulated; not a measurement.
{"material": "Fd-3m Ge(111) on Fm-3m HfO₂(111)", "family": "junctions of semiconductors and insulators", "design": {"substrate": "HfO2 Fm-3m", "film": "Ge", "fit": 1}, "method": "One abrupt interface between two stoichiometric slabs in vacuum, at 0 K, with the film strained to the substrate. Indices are on the axes of each space group's standard setting. Each crystal was relaxed beforehand in r²SCAN+rVV10 in VASP. The learned potential PET-MAD ranked its faces and endings, and with D3 chose the arrangement, and but for magnetic metals and some other magnets set the film's thinning and inner displacements and each slab's far face, which DFT holds as they are. r²SCAN+rVV10 in our DFT code (PAW, 480 eV, dipole correction) relaxed up to 6 Å on each side of the interface, and the same atoms of each slab alone, for up to three pairs of endings. The values are those of the pair with the highest work of separation less the cost of its two cuts, which is the potential's less what the bare slabs gain in DFT. Band edges are those of the unstrained bulk crystals in HSE06, plus any spin–orbit shift from r²SCAN in VASP, lined up by the atoms' potentials in each slab's middle, and followed to the interface along any field there.", "check_against_measurements": {"summary": "The valence offsets were compared with published measurements on 103 pairs, whatever face was measured, and the conduction offsets on 40, many of them derived from measured gaps. They were 0.91 and 0.93 eV off (root mean square). Half of the valence offsets were within 0.38 eV, but 19 missed by over 1 eV, and the worst by 3.9 eV. Sorted afterwards, those with a face that is said to be made neutral by a partly filled plane, or with a warning of a field, did no better than predicting no change, and those with a gap of over 6 eV were about 1.2 eV off. The work and the dipole are unchecked. About a fifth of the library was added after this comparison: most of its magnets, ordered alloys and semimetals, every crystal of over 24 atoms, and those with Pr, Nd or a noble gas.", "properties": {"valence offset": {"bar": "missed, with a mean error in a change of 0.92 eV, against a bar of 0.35 and 1.76 for predicting no change", "least_change_taken_as_resolved": "0.95 eV"}, "conduction offset": {"bar": "missed, with a mean error in a change of 0.70 eV, against a bar of 0.35 and 1.42 for predicting no change", "least_change_taken_as_resolved": "0.95 eV"}}}, "known_limit": "Our DFT code often warns that a k-mesh, which is shifted off Γ, lacks the crystal's symmetry. For 107 bulk crystals with that warning, the HSE06 gaps were within 0.1 eV of VASP's. Its effect on the slabs is untested.", "warnings": ["Nothing tests how far the two crystals would react in time, or whether this interface could be grown. Other faces, endings or oxygen contents can give very different values."], "caution": "Some of these results are doubtful; see the notes after them.", "substrate": {"formula": "HfO2", "space_group": "Fm-3m", "lattice_lengths_A": [5.038, 5.038, 5.038], "face": "(111)", "cells_in_the_ending": 1, "outer_planes_before_relaxing": "O, Hf at 0.7 Å, O at 1.5 Å, O at 2.9 Å", "on_the_relaxed_bare_face": "each element's outermost atom lies at a depth of 0.0 Å for O and 0.8 Å for Hf", "hse06_gap_eV": 5.43, "r2scan_rvv10_gap_without_spin_orbit_coupling_eV": 4.29, "spin_orbit_coupling_included": true, "bare_ionisation_energy_eV": 7.86, "bare_electron_affinity_eV": 2.43}, "film": {"formula": "Ge", "space_group": "Fd-3m", "lattice_lengths_A": [5.658, 5.658, 5.658], "face": "(111)", "cells_in_the_ending": 1, "outer_planes_before_relaxing": "Ge, Ge at 0.8 Å", "note": "The lattice lengths are the unstrained crystal's, and the bare levels the strained film's.", "hse06_gap_eV": 0.67, "r2scan_rvv10_gap_without_spin_orbit_coupling_eV": 0.44, "spin_orbit_coupling_included": true, "bare_ionisation_energy_eV": 4.69, "bare_electron_affinity_eV": 4.02}, "fit": "3 cells of Ge(111) on 4 of HfO₂(111), with [11-2] along [10-1], in 44.0 Å² and 129 atoms; the film is strained by +2.8% and +2.8% in the plane and −1.4% along its normal", "values": {"valence_offset_eV": 3.19, "conduction_offset_eV": -1.57, "work_of_separation_J_per_m2": 0.93, "shortest_distance_across_A": 1.87, "interface_dipole_eV": 0.02, "alignment": "straddling (type I), with the lower conduction edge in Ge and the higher valence edge in Ge"}, "standard_errors": {}, "definitions": {"valence_offset_eV": "The film's valence edge less the substrate's.", "conduction_offset_eV": "The film's conduction edge less the substrate's.", "work_of_separation_J_per_m2": "The energy to part the interface into two relaxed slabs, with the film still strained.", "shortest_distance_across_A": "The shortest distance between an atom of the substrate and one of the film.", "interface_dipole_eV": "How far joining raises the film's levels against the substrate's, from where a common vacuum level puts them."}, "search": ["the learned potential PET-MAD, with D3's dispersion, relaxed 32 placings, and has a work of separation of 1.10 J/m² for this one", "HfO₂ ends, before relaxing and in one cell of its face, in O, Hf at 0.7 Å, O at 1.5 Å, O at 2.9 Å", "Ge ends, before relaxing and in one cell of its face, in Ge, Ge at 0.8 Å", "the far face of Ge, away from the interface, is capped with hydrogen, which the count of atoms includes"], "other_endings": [], "bonding": "shortest distance across 1.87 Å (Ge–O, the film's atom first); contacts within 1.17 times their covalent radii and 0.7 Å of both atoms' shortest: Ge–O 2.3 per nm² at 1.87 Å, Ge–Hf 4.5 per nm² at 2.87–3.12 Å", "structure": {"cell_A": [[7.125, 0.0, 0.0], [-3.562, 6.17, 0.0], [0.0, 0.0, 56.0]], "symbols": "O Hf O O Hf O O Hf O O Hf O O Hf O O Hf O O Hf O O Hf O O Hf O O Hf O O Hf O O Hf O O Hf O O Hf O O Hf O O Hf O O Hf O O Hf O O Hf O O Hf O O Hf O O Hf O O Hf O O Hf O O Hf O O Hf O O Hf O O Hf O Ge Ge Ge Ge Ge Ge Ge Ge Ge Ge Ge Ge Ge Ge H Ge Ge Ge Ge Ge Ge Ge Ge Ge Ge Ge Ge Ge Ge H Ge Ge Ge Ge Ge Ge Ge Ge Ge Ge Ge Ge Ge Ge H", "substrate_atoms": 84, "positions_from_the_learned_potential_A": [[0.0, 2.06, 6.54], [3.56, 6.16, 7.34], [1.78, 1.03, 8.07], [3.56, 6.17, 9.48], [1.78, 1.03, 10.22], [-0.0, 2.06, 10.95], [1.78, 1.03, 12.41], [0.0, 2.06, 13.14], [-0.0, 0.0, 13.87], [0.0, 2.06, 15.32], [-0.0, 0.0, 16.05], [1.78, 1.03, 16.78], [-0.0, 0.0, 18.23], [1.78, 1.03, 18.96], [0.0, 2.06, 19.68], [1.79, 1.11, 21.12], [-0.01, 2.05, 21.87], [-3.43, 6.15, 22.61], [-0.24, 1.89, 24.26], [3.42, 6.08, 24.75], [1.93, 1.28, 25.93], [-1.78, 5.14, 6.54], [5.34, 3.08, 7.34], [0.0, 4.11, 8.07], [5.34, 3.08, 9.48], [-0.01, 4.11, 10.22], [-1.78, 5.14, 10.95], [-0.0, 4.11, 12.41], [-1.78, 5.14, 13.14], [-1.78, 3.09, 13.87], [-1.78, 5.14, 15.32], [-1.78, 3.09, 16.05], [-0.0, 4.11, 16.78], [-1.78, 3.09, 18.23], [-0.0, 4.11, 18.96], [-1.78, 5.14, 19.68], [0.09, 4.08, 21.16], [-1.79, 5.16, 21.77], [-1.73, 3.26, 22.65], [-1.82, 5.29, 24.41], [-1.79, 3.28, 24.83], [0.15, 4.11, 25.41], [3.56, 2.06, 6.54], [-0.0, 6.16, 7.34], [5.34, 1.03, 8.07], [0.0, 6.17, 9.48], [5.34, 1.03, 10.22], [3.56, 2.06, 10.95], [5.34, 1.03, 12.41], [3.56, 2.06, 13.14], [3.56, 0.0, 13.87], [3.56, 2.06, 15.32], [3.56, 0.0, 16.05], [5.34, 1.03, 16.78], [3.56, 0.0, 18.23], [5.34, 1.03, 18.96], [3.56, 2.06, 19.68], [5.33, 1.02, 21.28], [3.55, 2.03, 21.88], [-0.17, 6.12, 22.63], [3.86, 1.91, 24.13], [0.05, 6.13, 24.77], [5.32, 0.26, 26.1], [1.78, 5.14, 6.54], [1.78, 3.08, 7.34], [3.56, 4.11, 8.07], [1.78, 3.08, 9.48], [3.56, 4.11, 10.22], [1.78, 5.14, 10.95], [3.56, 4.11, 12.41], [1.78, 5.14, 13.14], [1.78, 3.09, 13.87], [1.78, 5.14, 15.32], [1.78, 3.09, 16.05], [3.56, 4.11, 16.78], [1.78, 3.09, 18.23], [3.56, 4.11, 18.96], [1.78, 5.14, 19.68], [3.47, 4.06, 21.2], [1.77, 5.13, 21.81], [1.76, 2.96, 22.81], [1.77, 5.32, 23.88], [1.75, 3.04, 24.83], [3.37, 4.05, 25.46], [-2.92, 5.74, 47.91], [-1.73, 3.68, 47.18], [-1.73, 3.68, 44.73], [-0.54, 5.74, 43.96], [-0.55, 5.74, 41.5], [-2.92, 5.74, 40.73], [-2.92, 5.74, 38.28], [-1.73, 3.68, 37.51], [-1.74, 3.68, 35.06], [-0.55, 5.74, 34.29], [-0.56, 5.7, 31.83], [-2.93, 5.74, 31.02], [-2.91, 5.63, 28.57], [-1.75, 3.58, 27.66], [-2.91, 5.74, 49.46], [4.21, 1.63, 47.91], [1.83, 5.74, 47.18], [1.83, 5.74, 44.73], [-0.54, 1.62, 43.96], [-0.55, 1.62, 41.5], [4.2, 1.62, 40.73], [4.2, 1.62, 38.28], [1.83, 5.74, 37.51], [1.83, 5.74, 35.06], [-0.55, 1.62, 34.29], [-0.55, 1.63, 31.83], [4.18, 1.62, 31.14], [4.19, 1.71, 28.73], [1.79, 5.87, 27.91], [4.21, 1.63, 49.46], [0.65, 3.68, 47.91], [1.83, 1.63, 47.18], [1.83, 1.62, 44.73], [3.02, 3.68, 43.96], [3.01, 3.68, 41.5], [0.64, 3.68, 40.73], [0.64, 3.68, 38.28], [1.83, 1.62, 37.51], [1.83, 1.62, 35.06], [3.02, 3.68, 34.29], [3.01, 3.69, 31.85], [0.67, 3.67, 30.99], [0.59, 3.68, 28.51], [1.85, 1.54, 27.88], [0.65, 3.68, 49.46]], "relaxed_positions_A": [[0.0, 2.06, 6.54], [3.56, 6.16, 7.34], [1.78, 1.03, 8.07], [3.56, 6.17, 9.48], [1.78, 1.03, 10.22], [-0.0, 2.06, 10.95], [1.78, 1.03, 12.41], [0.0, 2.06, 13.14], [0.0, 0.0, 13.87], [0.0, 2.06, 15.32], [0.0, 0.0, 16.05], [1.78, 1.03, 16.78], [0.0, 0.0, 18.23], [1.78, 1.03, 18.96], [0.0, 2.06, 19.68], [1.78, 1.09, 21.07], [-0.01, 2.04, 21.93], [-3.38, 6.19, 22.64], [-0.36, 1.95, 24.18], [3.54, 6.11, 24.72], [1.79, 0.97, 25.33], [-1.78, 5.14, 6.54], [5.34, 3.08, 7.34], [0.0, 4.11, 8.07], [5.34, 3.08, 9.48], [-0.01, 4.11, 10.22], [-1.78, 5.14, 10.95], [0.0, 4.11, 12.41], [-1.78, 5.14, 13.14], [-1.78, 3.09, 13.87], [-1.78, 5.14, 15.32], [-1.78, 3.09, 16.05], [0.0, 4.11, 16.78], [-1.78, 3.09, 18.23], [0.0, 4.11, 18.96], [-1.78, 5.14, 19.68], [0.12, 4.11, 21.17], [-1.78, 5.12, 21.83], [-1.78, 3.12, 22.33], [-1.8, 4.98, 24.12], [-1.79, 3.22, 25.04], [0.18, 4.11, 25.46], [3.56, 2.06, 6.54], [-0.0, 6.16, 7.34], [5.34, 1.03, 8.07], [0.0, 6.17, 9.48], [5.34, 1.03, 10.22], [3.56, 2.06, 10.95], [5.34, 1.03, 12.41], [3.56, 2.06, 13.14], [3.56, 0.0, 13.87], [3.56, 2.06, 15.32], [3.56, 0.0, 16.05], [5.34, 1.03, 16.78], [3.56, 0.0, 18.23], [5.34, 1.03, 18.96], [3.56, 2.06, 19.68], [5.34, 0.93, 21.23], [3.57, 2.04, 21.93], [-0.18, 6.18, 22.64], [3.9, 1.97, 24.15], [0.01, 6.11, 24.71], [5.31, 0.52, 26.05], [1.78, 5.14, 6.54], [1.78, 3.08, 7.34], [3.56, 4.11, 8.07], [1.78, 3.08, 9.48], [3.56, 4.11, 10.22], [1.78, 5.14, 10.95], [3.56, 4.11, 12.41], [1.78, 5.14, 13.14], [1.78, 3.09, 13.87], [1.78, 5.14, 15.32], [1.78, 3.09, 16.05], [3.56, 4.11, 16.78], [1.78, 3.09, 18.23], [3.56, 4.11, 18.96], [1.78, 5.14, 19.68], [3.44, 4.11, 21.18], [1.78, 5.12, 21.85], [1.77, 2.92, 22.84], [1.79, 5.34, 23.88], [1.79, 3.0, 24.9], [3.37, 4.11, 25.51], [-2.96, 6.3, 47.96], [-1.77, 4.24, 47.23], [-1.77, 4.24, 44.78], [-0.59, 6.3, 44.0], [-0.59, 6.3, 41.55], [-2.97, 6.3, 40.78], [-2.97, 6.3, 38.33], [-1.78, 4.24, 37.56], [-1.78, 4.24, 35.11], [-0.59, 6.3, 34.34], [-0.61, 6.31, 31.88], [-2.97, 6.31, 31.06], [-2.91, 6.3, 28.57], [-1.78, 4.19, 27.75], [-2.96, 6.3, 49.51], [4.16, 2.19, 47.96], [1.79, 6.3, 47.23], [1.79, 6.3, 44.78], [-0.59, 2.19, 44.0], [-0.59, 2.19, 41.55], [4.16, 2.19, 40.78], [4.16, 2.19, 38.33], [1.78, 6.3, 37.56], [1.78, 6.3, 35.11], [-0.59, 2.19, 34.34], [-0.58, 2.2, 31.87], [4.14, 2.2, 31.18], [4.14, 2.27, 28.73], [1.77, 6.4, 27.9], [4.17, 2.19, 49.51], [0.6, 4.25, 47.96], [1.79, 2.19, 47.23], [1.79, 2.19, 44.78], [2.98, 4.24, 44.0], [2.97, 4.24, 41.55], [0.6, 4.24, 40.78], [0.6, 4.24, 38.33], [1.78, 2.19, 37.56], [1.78, 2.19, 35.11], [2.97, 4.24, 34.34], [2.97, 4.27, 31.88], [0.6, 4.27, 31.11], [0.55, 4.29, 28.64], [1.79, 2.26, 27.94], [0.6, 4.25, 49.51]], "largest_force_eV_per_A": 0.069}, "notes_on_the_results": {"warnings": ["Alone, the slab of Ge has states deep in its gap, as a face that isn't fully reconstructed does. Its bare levels, the dipole and the work may therefore be far from a real surface's, and so may the line-up where the crystals hardly bond.", "The joined cell has next to no gap in r²SCAN, so the offsets depend on how the states there are filled."]}, "run_times": ["structure search with the learned potential PET-MAD and D3 (129 atoms): 245 s on 16 vCPUs (AMD EPYC).", "r²SCAN+rVV10 potentials and edges of a bulk crystal in our DFT code, 2 runs (2 to 3 atoms): 3 to 7 s each on 16 vCPUs (AMD EPYC, Intel Xeon).", "HSE06 band edges of a bulk crystal in our DFT code, 2 runs (2 to 3 atoms): 4 to 8 s each on 16 vCPUs (AMD EPYC, Intel Xeon).", "r²SCAN+rVV10 relaxation of a slab in our DFT code, 4 runs (45 to 129 atoms): 62 to 2,125 s each on 16 vCPUs (AMD EPYC).", "r²SCAN+rVV10 single point of a slab in our DFT code, 3 runs (45 to 129 atoms): 30 to 243 s each on 16 vCPUs (AMD EPYC, Intel Xeon)."]}